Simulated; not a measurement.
{"formula": "Y2Ru3IrGe4", "space_group": "P-4m2", "property": "Bader charges", "method": {"name": "r²SCAN, with Bader's analysis of the density", "program": "our DFT code", "known_error": "In our tests on over 100 crystals, our DFT code's and VASP's mean charges of an element differed by 0.01 e in the median, and by about 0.3 e at most, in perchlorates, where our DFT code's match a calculation with all the electrons."}, "notes": ["Sites are numbered by element in the order of the structure's list, and are given only where an element's atoms differ by 0.05 e or more.", "A Bader charge is not an oxidation state: in a salt it's usually smaller, and in an alloy it also counts how the atoms share the space.", "Our own script averages the atoms' charges, and gives any maximum of the density on a bond between two like atoms of a non-metal or metalloid to those atoms.", "Electrons between the atoms, as in an electride, count as an atom's unless the density has a maximum there.", "The values leave out spin–orbit coupling."], "structure": {"cell": {"a": 4.216, "c": 9.902}, "sites": [["Y", "2g", 0, 0.5, 0.2468], ["Ru", "1a", 0, 0, 0], ["Ru", "1b", 0.5, 0.5, 0], ["Ru", "1c", 0.5, 0.5, 0.5], ["Ir", "1d", 0, 0, 0.5], ["Ge", "2g", 0, 0.5, 0.6238], ["Ge", "2g", 0, 0.5, 0.8809]], "relaxed_in": "r²SCAN", "starting_structure": "a guess, made by putting other elements into another crystal's structure, and relaxing or resizing it with learned potentials"}, "values": {"mean_charges_e": {"Y": 1.8, "Ru": -0.65, "Ir": -1.13, "Ge": -0.13}, "charges_of_unlike_sites_e": {"Ru1": -0.69, "Ru2": -0.69, "Ru3": -0.56, "Ge1": -0.05, "Ge2": -0.22}, "mean_basin_volumes_Å3": {"Y": 15.4, "Ru": 19.0, "Ir": 21.9, "Ge": 16.6}}, "ground_state": {"method": "r²SCAN", "program": "our DFT code", "energy_above_hull_meV_per_atom": 0, "magnetic_order": "none"}, "run_times": {"this_property": ["Our DFT code, r²SCAN single point with Bader charges (10 atoms, 486 k-points): 39 s on 4 vCPUs (AMD EPYC)."]}}